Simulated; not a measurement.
{"formula": "Cs2CuCrSe4", "space_group": "Fddd", "property": "magnetic ground state among collinear orders", "method": {"name": "r²SCAN+rVV10", "program": "dft", "known_error": "On metals of V to Ni other than oxides and halides in our tests, it told rightly whether a magnet has a net moment or is an antiferromagnet in 82 of 96, made strong magnets' net moments 14% too large on average, and gave moments to 13 of 22 that have no magnetic order. Its competing phases and elements may have used any of our builds. Put on one zero, their energies agreed within 0.13 meV per atom in nine of ten, but about one magnetic run in fifty ended in another state."}, "notes": ["The moments are spins alone, and a site's is that within a sphere whose radius is about 0.4 of its atom's shortest bond.", "The polarisation is averaged over about 0.1 eV.", "Without a U, r²SCAN+rVV10 can turn an insulating sulfide or selenide with moments into a metal, as r²SCAN did GaV₄S₈ in our tests, though most such metals had no gap in HSE06 either.", "r²SCAN+rVV10 can give a metal moments that are too large, or that the real one lacks, and can choose the wrong order."], "caution": "Some of these results are doubtful; see the notes after them.", "structure": {"origin_choice": 2, "cell": {"a": 5.72, "b": 14.055, "c": 24.839}, "sites": [["Cs", "16g", 0.125, 0.125, 0.446], ["Cu", "8a", 0.125, 0.125, 0.125], ["Cr", "8b", 0.125, 0.125, 0.625], ["Se", "32h", 0.1101, 0.2826, 0.9278]], "relaxed_in": "r²SCAN+rVV10", "starting_structure": "a guess, made by putting other elements into another crystal's structure, and relaxing or resizing it with learned potentials"}, "values": {"magnetic_order": "ferromagnetic", "kind_of_order_is_decided_in_this_method": true, "net_moment_μB_per_formula_unit": 1.0, "magnetisation_T": 0.047, "site_moments_μB": {"Cu": -0.13, "Cr": 1.53, "Se": -0.08}, "spin_polarisation_at_fermi_level_percent": 100, "whole_band_gap_of_the_insulating_spin_eV": 1.75, "list_of_orders": [{"order": "parallel spins", "energy_meV_per_magnetic_atom": 0}, {"order": "spins opposed in none of the Cr–Cr pairs at 5.72 Å and all at 7.28 Å", "energy_meV_per_magnetic_atom": 10.5}, {"order": "spins opposed in none of the Cr–Cr pairs at 5.72 Å and half at 7.28 Å", "energy_meV_per_magnetic_atom": 11.1}, {"order": "spins opposed in all of the Cr–Cr pairs at 5.72 Å and 3/4 at 7.28 Å", "energy_meV_per_magnetic_atom": 82}]}, "ground_state": {"method": "r²SCAN+rVV10", "program": "dft", "energy_above_hull_meV_per_atom": 44}, "notes_on_the_results": {"notes": ["By their coarse meshes of k-points, the list's energies can be several meV off.", "This is the lowest state found from 11 collinear starts. The list's distances and energies, per Cr, are from rougher runs with fewer k-points, on the structure relaxed from parallel spins. With the full k-points, and relaxed only where that promised a gain, the best other state lies 9.8 meV per Cr higher. The list leaves out further states, from +82 up.", "It is a half-metal, with its gap in the minority spin."]}}